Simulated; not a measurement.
{"reaction": "Rh(Me-amd)(CO)2 + Si2H6 → RhH(CO)2 + CH3NC(CH3)N(CH3)SiH2SiH3", "what": "Exchange of ligands in the gas: Me-amd on Rh changes places with H on the Si of Si2H6.", "abbreviations": {"Me-amd": "N,N'-dimethylacetamidinate, C4H9N2"}, "about": "One reaction of two uncharged molecules in the gas. The first is a precursor for atomic layer or chemical vapour deposition, a fragment of one or the product of its earlier exchanges, and the other a co-reactant, etchant, by-product or radical that it may meet. Such reactions run where doses overlap, and are only analogues of those on a surface. The reaction was listed by rule, so the same pair may react faster in another way, and its molecules may never have been made. Each is taken as a monomer, though some, such as BH3 and many of Al's, dimerise. Formulas show which atoms are joined, and no multiple bonds.", "method": {"program": "PySCF 2.15.1, in Gaussian basis sets with density fitting. Elements beyond Kr have scalar-relativistic core potentials, and lighter ones no relativity.", "search": "The learned potential OrbMol-v2 searched each molecule's shapes, conformers and spins. It sought the path from random guesses with the bonds half made, and by drawing the free molecules together, and followed each saddle down on both sides. Isomers of one complex are taken to interconvert freely.", "structures": "The lowest few forms of each molecule and the lowest path's saddles were relaxed in ωB97X-D3(BJ), in def2-TZVP with def2-SVP on C and H. So were that path's intermediates, and the reactants' complex and the deepest one where the potential binds them by over 34 kJ/mol, in one whole spin. That functional also gave the harmonic vibrations (by finite differences), the dipoles, the Mayer bond orders and the Hirshfeld charges, whose free atoms are spherical, spin-restricted Hartree–Fock ones.", "energies": "Single points on those structures in def2-TZVPD, with no counterpoise correction. ωB97M-V is the main method, and each molecule has the spin that is lowest in it. Open shells are unrestricted, and so is a singlet saddle, pair's complex or molecule with a partly filled d shell, where ωB97X-D3(BJ) finds that lower. Those states were tested for stability only in that functional, from which the others start. The d⁰ molecules of Cr, Ru and Os were tested too, unless a doubt says otherwise, but are taken as open shells only where all four functionals prefer that by 8 kJ/mol or more, since exact exchange favours it. Other singlet molecules are restricted and untested. r²SCAN has no exact exchange, and usually puts barriers too low. Spin–orbit coupling is left out, but for the levels of free O, OH and halogen atoms, which are from separate first-order PBE0 runs in our DFT code.", "thermal_terms": "Ideal gases at 1 bar, of rigid rotors with unscaled harmonic vibrations, each in one conformer. The entropy of modes under about 100 cm⁻¹ is damped by Grimme's formula. All the methods share these terms.", "rates": "Transition-state theory from the free reactants over each saddle, with Eckart's tunnelling. That is in series with their meeting, as hard spheres 5 Å across, and with the products' parting, by detailed balance with such a meeting (or for a single product, with its falling apart at kT/h). They're forward rates, in the limit of high pressure, with any complex in a steady state. An error of 10 kJ/mol changes one eightfold at 300 °C. The shared entropies' error can be tenfold too, and isn't in the spread."}, "known_errors": ["Against measurements on small molecules, ωB97M-V missed three of our five marks. Its reaction enthalpies are off by 7 kJ/mol on average (8%) in 27 cases with no transition metal, which passed, and by 20 (24%) in 14 with one, which missed. Its 16 rates of abstraction are off threefold on average, which passed. Its 12 other rates are off twentyfold, and their changes between like cases by 106%, which missed. The worst are its only two of transition metals: Ti(NMe2)4 with NH3 is ten million times too slow, for no known reason, and Fe(CO)4 with H2, which changes spin, 20,000 times too fast. Its 20 activation energies are off by 7 kJ/mol (42%), which missed. In that order CCSD(T), which lacks that Ti case, is off by 6%, 16%, elevenfold, eightfold and 21%. Four more cases have no calculated rate. Nearly all the rates are of silanes and germanes, and none is of Mo, W, Ru, Rh or Ir, nor of an exchange between centres, a silylation, an addition to an oxo or a transfer of O.", "In 47 random cases with a rate, most of them small, a separate search from other random starts gave one over ten times higher in 1 (2%), by 300,000 times, and over ten times lower in 2.", "DFT refines only the potential's lowest saddle for a stage, unless that fails. "], "molecules": {"Rh(Me-amd)(CO)2": {"spin": "singlet", "reacting_bonds": ["Rh–N 2.07 Å, order 0.47; summed over that group's 2 donor atoms, 0.93"], "charges_e": ["Rh +0.22"], "dipole_D": 3.68, "symmetry_number": 1}, "Si2H6": {"spin": "singlet", "reacting_bonds": ["Si–H 1.49 Å, order 0.95"], "charges_e": ["Si +0.20"], "dipole_D": 0.0, "symmetry_number": 6}, "RhH(CO)2": {"spin": "singlet", "reacting_bonds": ["Rh–H 1.52 Å, order 0.92"], "charges_e": ["Rh +0.08"], "dipole_D": 1.56, "symmetry_number": 1}, "CH3NC(CH3)N(CH3)SiH2SiH3": {"spin": "singlet", "reacting_bonds": ["Si–N 1.77 Å, order 0.96; summed over that group's 2 donor atoms, 1.12"], "charges_e": ["Si +0.25"], "dipole_D": 3.74, "symmetry_number": 1}}, "reaction_enthalpy_at_298_K_kJ_mol": {"ωB97M-V": 68.1, "PW6B95-D3(BJ)": 70.5, "PBE0-D3(BJ)": 76.5, "r²SCAN-D4": 95.6, "range": "27.5 kJ/mol, 35% of their mean size", "signs": "agree"}, "of_which_zero_point_kJ_mol": 0.1, "reaction_entropy_at_298_K_J_mol_K": 31.5, "ωB97M-V_reaction_free_energy_at_1_bar_kJ_mol": {"100 °C": 56.2, "200 °C": 52.9, "300 °C": 49.4, "400 °C": 46.0}, "paths": [{"whole_spin": "singlet", "tries": 240, "path": "The lowest found. A lower one may exist.", "stages": [{"saddle_between": "the reactants' complex and the products' complex, by descents in DFT", "imaginary_mode_cm-1": "66i", "enthalpy_over_the_free_reactants_at_298_K_kJ_mol": {"ωB97M-V": 37.3, "PW6B95-D3(BJ)": 36.2, "PBE0-D3(BJ)": 33.6, "r²SCAN-D4": 37.7, "range": "4.1 kJ/mol, 11% of their mean size", "signs": "agree"}, "of_which_zero_point_kJ_mol": 7.6, "entropy_at_298_K_J_mol_K": -180.9, "parting": ["Rh–N 2.06 Å, order 0.40; summed over that group's 2 donor atoms, 0.52", "Si–H 1.56 Å, order 0.63"], "forming": ["Rh–H 1.77 Å, order 0.35", "Si–N 2.47 Å, order 0.17"], "other_bonds_between_the_two": ["Rh–Si 2.78 Å, order 0.23"], "charge_on_the_first_reactants_atoms_e": 0.1, "structure_Å": "Rh 0.00 0.00 0.00; C 2.10 0.18 2.41; H 2.82 -0.05 1.62; H 2.52 1.01 3.01; H 2.02 -0.71 3.06; N 0.83 0.54 1.81; C -0.18 1.11 2.45; C -0.17 1.35 3.94; H 0.79 1.10 4.41; H -0.96 0.74 4.42; H -0.41 2.41 4.15; N -1.20 1.43 1.68; C -2.48 1.78 2.24; H -2.99 0.90 2.68; H -2.42 2.56 3.02; H -3.13 2.17 1.44; C -0.79 -0.40 -1.65; O -1.27 -0.62 -2.66; C 0.48 -1.78 0.26; O 0.82 -2.86 0.43; Si -0.68 2.66 -0.39; H -2.11 2.30 -0.58; H 0.47 1.61 -0.54; H -0.34 3.29 -1.72; Si -0.07 4.19 1.23; H 1.07 3.64 2.02; H -1.20 4.47 2.16; H 0.37 5.49 0.65"}], "lowest_complexes_found": [{"what": "the products' complex", "enthalpy_over_the_free_reactants_at_298_K_kJ_mol": {"ωB97M-V": -47.9, "PW6B95-D3(BJ)": -43.9, "PBE0-D3(BJ)": -45.3, "r²SCAN-D4": -33.6, "range": "14.3 kJ/mol, 34% of their mean size", "signs": "agree"}, "entropy_at_298_K_J_mol_K": -164.3, "parting": ["Rh–N 3.28 Å, order 0.00", "Si–H 3.73 Å, order 0.00"], "forming": ["Rh–H 1.59 Å, order 0.87", "Si–N 1.76 Å, order 0.96; summed over that group's 2 donor atoms, 1.14"], "other_bonds_between_the_two": ["Rh–Si 2.44 Å, order 0.50", "Rh–H 1.73 Å, order 0.39"], "charge_on_the_first_reactants_atoms_e": 0.09}]}], "rates": {"°C": [100, 200, 300, 400], "log10_rate_constant_cm3_per_molecule_and_s": {"ωB97M-V": [-21.1, -19.9, -19.0, -18.4], "PW6B95-D3(BJ)": [-21.0, -19.8, -18.9, -18.3], "PBE0-D3(BJ)": [-20.6, -19.5, -18.7, -18.1], "r²SCAN-D4": [-21.6, -19.9, -19.1, -18.4], "range": [1.0, 0.4, 0.4, 0.3]}, "ωB97M-V_log10_chance_per_collision": [-11.6, -10.4, -9.6, -9.0], "ωB97M-V_limited_at_300_°C_by": "a saddle", "ωB97M-V_tunnelling_factor_at_the_highest_saddle": [1.0, 1.0, 1.0, 1.0]}, "run_times": ["search over shapes, conformers and spins, with the learned potential OrbMol-v2, 4 runs (6 to 22 atoms): 16 to 113 s each on 4 vCPUs (AMD EPYC, Intel Xeon).", "ωB97X-D3(BJ) relaxations and vibrations, and single points in four functionals, in PySCF, 2 runs (6 to 20 atoms): 927 to 1,319 s each on 16 vCPUs (AMD EPYC).", "ωB97X-D3(BJ) relaxations and vibrations, and single points in four functionals, in PySCF (8 atoms): 60 s on 4 vCPUs (AMD EPYC).", "ωB97X-D3(BJ) relaxations and vibrations, and single points in four functionals, in PySCF (22 atoms): 1,757 s on 8 vCPUs (AMD EPYC).", "search for a reaction's path, with the learned potential OrbMol-v2, 2 runs (28 atoms): 1,655 to 4,400 s each on 16 vCPUs (AMD EPYC).", "ωB97X-D3(BJ) saddle search and vibrations, and single points in four functionals, in PySCF (28 atoms): 5,837 s on 16 vCPUs (AMD EPYC).", "ωB97X-D3(BJ) descents from a saddle, in PySCF (28 atoms): 5,675 s on 16 vCPUs (AMD EPYC).", "ωB97X-D3(BJ) relaxation of a complex, its vibrations, and single points in four functionals, in PySCF (28 atoms): 3,844 s on 16 vCPUs (AMD EPYC)."]}